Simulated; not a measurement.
{"film": "amorphous Ga–Zn oxide (Ga:Zn = 1:1)", "defect": "an oxygen vacancy", "series": "Oxygen vacancies in amorphous Ga–Zn oxide (Ga:Zn = 1:1), from site to site", "method": "Plane-wave PAW DFT in our DFT code, at the one k-point (¼, ¼, ¼) and at the film's own fixed lattice. r²SCAN found the structures, with the middle of a smooth cutoff at 330 eV in the searches and then at 540 eV. HSE06, DD-PBE0 and HISS are single points at those structures, at 510 eV. DD-PBE0 has 1/ε∞ = 0.306 of exact exchange, by the film's calculated ε∞, and HISS is a double range-separated hybrid. An even number of electrons was relaxed without spin, and then tested for a lower magnetic state in r²SCAN, but in the hybrids only at saddles with a narrow gap. \"HSE06, relaxed\" is no single point, but has each structure converged again in HSE06. At each charge DFT relaxed starting structures about the site, and for a full shell that stayed there a learned potential proposed more. The lowest form at the site was taken, which needn't be the lowest in the cell. Where hops were searched, it then settled, step by step, into any lower minimum that it reaches with its electrons kept, either over less than 0.2 eV or, if that minimum is no hop away, by a way no higher than its lowest hop. Values are for the settled form unless they say otherwise. A vacancy lies at that O site of the perfect film which is left over when all O are matched to those by the least movement, so it can move while trapped electrons stay on some of the same metals. An ionised one often settles at another site, and its main level then includes that move. Annealing, which wasn't done, would let an ionised one find lower sites and the glass close up further about it, and so raise its levels. A hop moves an O or H by over 1.5 Å to another site, or changes what an H is bonded to. It keeps any trapped electrons at every minimum and saddle on its way, and in r²SCAN has a barrier back of at least 0.15 eV. Its barrier is r²SCAN's highest saddle over the start, with no zero-point energy or correction for images. Where it has several, those within 0.1 eV of that one were tested too, and some lower ones, as where its prefactor is large. Its rate adds the waiting time over any of them that lengthens the wait by a quarter or more in some method. An untested one may still be the slowest. A rate is along that one way, and counts no time in any minimum but the start. A hop's end may fall further. A single hop may be undone, so these aren't the activation energies of diffusion. Climbing-image nudged elastic bands (NEBs) ran towards the likeliest neighbouring minima. A saddle was sought at each hump, and any that converged was relaxed down both sides, until saddles, or NEBs with no hump, joined the two ends, or a few rounds had run. The lowest hops found are given, with each sort of end in turn. Rates are from harmonic transition-state theory with quantum modes and no thermal expansion, times Skodje and Truhlar's tunnelling factor for a parabolic barrier. A prefactor is one saddle's rate divided by exp(−barrier/kT), so it includes the zero-point energy, which the barrier leaves out. Every method's rate has r²SCAN's prefactor, in which any other mode within 15 cm⁻¹ of zero counts as 15. The modes are the whole cell's, at the lower cutoff. Structures and charges are r²SCAN's. In, Ga and Zn count as bonded to O within 2.65, 2.35 and 2.5 Å, and to H within 2.45, 2.2 and 2.25. A bond to O is broken or made if it passes that by 0.15 Å on both sides. Coordinates are in Å from the O, the vacant site, the H or the middle of two H.", "film's_making": "The film is modelled by 8 cubic, periodic and stoichiometric cells of 162 atoms, with no surface and no hydrogen of their own. A learned potential cooled each from a melt, at 10 K/ps from 1,900 to 700 K, at no pressure. r²SCAN relaxed the cells to zero pressure, though a cube keeps a shear stress of about 1 GPa, and aged them: it put a vacancy (neutral, and +2) or a proton at each O, or a hydride beside each metal atom, relaxed, undid that and relaxed again, and kept any form that was over 0.04 eV lower with no O–O or metal–metal bond. A wider search can still find lower ones. A sputtered or ALD film isn't made so, and its structure may differ.", "known_errors": "At 34 sites r²SCAN's search was repeated with twice the effort and another seed. Of their 50 lowest barriers, 37 stayed within 0.05 eV. The rest moved by a median of 24%, and three several-fold, mostly as the defect began in another form. At the full cutoff and with opposite finite differences, 12 hops' r²SCAN prefactors moved by 0.08 of a decade (root mean square; 20%), but the harmonic approximation itself wasn't tested. Converged again in cells eight times as large, in r²SCAN at the lower cutoff, 61 barriers moved by 0.10 eV (root mean square; 12% of their mean), and most where the defect rearranges the film widely. Nine more had saddles whose filled level lay over r²SCAN's conduction edge or within 0.3 eV of it, and at least four of those ionised. Even with their electrons kept at the defect, the nine fell by 25% on average (17% in HSE06 at those structures), and two by over 75%. At the same structures, 31 r²SCAN barriers differed in VASP by 0.05 eV (root mean square; 6%). Against the RPA at the same structures, 36 barriers of defects with H were on average 12% lower in r²SCAN, and 7 to 8% in HSE06 and DD-PBE0, while HISS's scattered by 12%. For 24 of bare vacancies, the root mean square difference was 5% in HSE06 and DD-PBE0, 10% in r²SCAN and 14% in HISS. ", "lab_check": "We found no measured barrier or rate that is known to be this defect's, so these values are unchecked. Models of films' anneals and transistors' drift that were built on like calculations have missed their tests against measurements.", "cell": {"atoms": "Ga36 Zn36 O90", "side_Å": 12.65, "film's_density_g/cm³": 5.17}, "site": "cell 8, site 98 (GaZn3), an O that was chosen at random, apart from its cell's others", "charges": [{"charge": "+2", "start": {"vacant_O_site_in_the_perfect_film": {"its_metals_(and_how_many_O_each_has)": "Ga at 1.91 Å (5 O), Zn at 1.98 Å (4 O), Zn at 2.00 Å (5 O), Zn at 2.02 Å (4 O)", "Bader_charge_e": -1.3, "electron's_potential_energy_over_the_mean_at_O_eV": 0.37}}, "search": "18 relaxations at neighbouring places, 66 NEBs and 60 saddles, after pooling with another search in this cell", "hops": [{"hop": "the vacancy moves", "saddles_on_the_way": 2, "film's_change": {"furthest_move": "O by 2.27 Å", "move_over_0.5_Å": "8 O, 4 Ga and 4 Zn", "bonds_broken": "4 Ga–O and 6 Zn–O", "bonds_made": "4 Ga–O and 6 Zn–O"}, "saddle": {"its_unstable_mode_moves_most": "O", "moving_O's_metals": "Ga at 1.76 Å (4 O), Zn at 1.87 Å (4 O)", "atoms_within_3.5_Å_of_the_moving_O_xyz": "O 0.00 0.00 0.00; Ga 0.53 0.44 1.62; Zn 0.06 0.68 -1.75; Ga -1.76 2.03 0.33; O 0.08 -1.12 2.48; O -0.61 2.05 1.82; O -1.11 2.18 -1.39; Zn 2.56 -0.81 -1.12; O 1.46 -2.37 -0.87; O 0.00 -0.92 -2.84; Ga -0.17 -2.41 -1.77; O 2.15 0.98 -1.98; O 2.02 1.39 2.09; O -1.90 -2.37 -1.24; Zn -1.77 -1.32 2.48", "imaginary_wavenumber_cm⁻¹": 164}, "end": {"metals_about_the_emptied_site": "Ga2Zn2"}, "end_over_the_start_eV": {"r²SCAN": 1.4, "HSE06": 1.49, "DD-PBE0": 1.56, "HISS": 1.72, "HSE06, relaxed": 1.49}, "barrier_eV": {"r²SCAN": 1.86, "HSE06": 1.93, "DD-PBE0": 1.97, "HISS": 2.07, "HSE06, relaxed": 1.93}, "barrier's_range_across_methods": {"eV": 0.21, "percent_of_their_mean": 11}, "zero-point_change_eV": -0.02, "rates": {"100 °C": {"prefactor_THz": 180.0, "log10_of_the_rate_per_second": {"r²SCAN": -10.8, "HSE06": -11.9, "DD-PBE0": -12.3, "HISS": -13.7, "HSE06, relaxed": -11.9}, "range_in_decades": 2.9}, "250 °C": {"prefactor_THz": 170.0, "log10_of_the_rate_per_second": {"r²SCAN": -3.6, "HSE06": -4.4, "DD-PBE0": -4.7, "HISS": -5.7, "HSE06, relaxed": -4.4}, "range_in_decades": 2.0}, "400 °C": {"prefactor_THz": 170.0, "log10_of_the_rate_per_second": {"r²SCAN": 0.3, "HSE06": -0.3, "DD-PBE0": -0.5, "HISS": -1.2, "HSE06, relaxed": -0.3}, "range_in_decades": 1.6}}}, {"hop": "the vacancy moves", "saddles_on_the_way": 6, "film's_change": {"furthest_move": "O by 2.74 Å", "move_over_0.5_Å": "6 O, 5 Ga and 5 Zn", "bonds_broken": "5 Ga–O and 6 Zn–O", "bonds_made": "7 Ga–O and 8 Zn–O"}, "saddle": {"its_unstable_mode_moves_most": "O", "moving_O's_metals": "Ga at 1.76 Å (4 O), Zn at 1.83 Å (4 O)", "atoms_within_3.5_Å_of_the_moving_O_xyz": "O 0.00 0.00 0.00; Ga 0.65 1.60 -0.35; Zn 0.10 -1.03 1.51; O -1.34 -2.39 1.10; O 1.37 1.62 -2.07; O 1.43 2.36 1.17; O 2.17 -1.68 1.41; O -0.56 3.06 -0.66; O 0.38 -2.89 -1.53; O -0.98 -0.22 -3.34; Zn 2.49 0.11 -2.45", "imaginary_wavenumber_cm⁻¹": 63}, "end": {"metals_about_the_emptied_site": "Ga2Zn"}, "end_over_the_start_eV": {"r²SCAN": 0.65, "HSE06": 0.72, "DD-PBE0": 0.7, "HISS": 0.84, "HSE06, relaxed": 0.72}, "barrier_eV": {"r²SCAN": 1.94, "HSE06": 2.05, "DD-PBE0": 2.08, "HISS": 2.26, "HSE06, relaxed": 2.05}, "barrier's_range_across_methods": {"eV": 0.32, "percent_of_their_mean": 16}, "zero-point_change_eV": -0.01, "rates": {"100 °C": {"prefactor_THz": 0.65, "log10_of_the_rate_per_second": {"r²SCAN": -14.4, "HSE06": -15.8, "DD-PBE0": -16.3, "HISS": -18.7, "HSE06, relaxed": -15.8}, "range_in_decades": 4.4}, "250 °C": {"prefactor_THz": 0.6, "log10_of_the_rate_per_second": {"r²SCAN": -6.9, "HSE06": -7.9, "DD-PBE0": -8.3, "HISS": -10.0, "HSE06, relaxed": -7.9}, "range_in_decades": 3.1}, "400 °C": {"prefactor_THz": 0.58, "log10_of_the_rate_per_second": {"r²SCAN": -2.7, "HSE06": -3.6, "DD-PBE0": -3.8, "HISS": -5.2, "HSE06, relaxed": -3.6}, "range_in_decades": 2.4}}}, {"hop": "the vacancy moves", "saddles_on_the_way": 5, "at_the_highest": "a rearrangement on the way", "film's_change": {"furthest_move": "O by 1.69 Å", "move_over_0.5_Å": "14 O, 4 Ga and 8 Zn", "bonds_broken": "5 Ga–O and 10 Zn–O", "bonds_made": "7 Ga–O and 12 Zn–O"}, "saddle": {"its_unstable_mode_moves_most": "O", "moving_O's_metals": "Ga at 1.82 Å (4 O), Zn at 1.95 Å (4 O), Zn at 2.03 Å (4 O)", "atoms_within_3.5_Å_of_the_moving_O_xyz": "O 0.00 0.00 0.00; Ga -1.17 -0.34 -1.36; Zn 0.02 0.46 1.90; Zn 1.83 0.86 -0.19; Ga 1.43 -1.90 -0.89; O 0.03 -1.49 -2.17; O 1.64 1.60 1.58; O 2.63 -0.95 0.17; Zn -1.44 2.41 -0.03; O -1.56 1.70 1.82; O -1.94 1.31 -1.94; O -2.87 -0.86 -0.88; O 2.57 0.97 -1.94; O -0.15 -0.75 3.34", "imaginary_wavenumber_cm⁻¹": 118}, "end": {"metals_about_the_emptied_site": "GaZn2"}, "end_over_the_start_eV": {"r²SCAN": 1.57, "HSE06": 1.65, "DD-PBE0": 1.71, "HISS": 1.95, "HSE06, relaxed": 1.65}, "barrier_eV": {"r²SCAN": 2.06, "HSE06": 2.16, "DD-PBE0": 2.21, "HISS": 2.45, "HSE06, relaxed": 2.16}, "barrier's_range_across_methods": {"eV": 0.39, "percent_of_their_mean": 18}, "zero-point_change_eV": -0.04, "rates": {"100 °C": {"prefactor_THz": 12.0, "log10_of_the_rate_per_second": {"r²SCAN": -14.7, "HSE06": -16.0, "DD-PBE0": -16.8, "HISS": -20.0, "HSE06, relaxed": -16.0}, "range_in_decades": 5.2}, "250 °C": {"prefactor_THz": 9.7, "log10_of_the_rate_per_second": {"r²SCAN": -6.9, "HSE06": -7.8, "DD-PBE0": -8.3, "HISS": -10.6, "HSE06, relaxed": -7.8}, "range_in_decades": 3.7}, "400 °C": {"prefactor_THz": 8.7, "log10_of_the_rate_per_second": {"r²SCAN": -2.5, "HSE06": -3.2, "DD-PBE0": -3.6, "HISS": -5.4, "HSE06, relaxed": -3.2}, "range_in_decades": 2.9}}}]}, {"charge": "0", "start": {"vacant_O_site_in_the_perfect_film": {"its_metals_(and_how_many_O_each_has)": "Ga at 1.91 Å (5 O), Zn at 1.98 Å (4 O), Zn at 2.00 Å (5 O), Zn at 2.02 Å (4 O)", "Bader_charge_e": -1.3, "electron's_potential_energy_over_the_mean_at_O_eV": 0.37}, "trapped_electrons": {"of_the_highest_filled_level": "Zn with 2 O has 22% (and gains 0.67 e), Zn with 3 O has 10% (and gains 0.23 e), Zn with 4 O has 10% (and gains 0.19 e)", "closest_of_those_metals": "Zn–Zn at 2.48 Å, against 2.73 in the perfect film"}}, "search": "13 relaxations at neighbouring places, 13 NEBs and 15 saddles", "ionising": "It can give electrons to the conduction band. In r²SCAN the lowest such way found has its top 0.16 eV over the start. That is only an upper bound, and has no rate, since the band lies well over its true edge at this k-point.", "hops": "None with a converged saddle and its electrons trapped all the way was found within about 3.5 eV, which doesn't show that there is none."}], "note_on_the_runs": "A run of rough relaxations has up to four, with the time of all and the steps of the longest.", "run_times": ["rough r²SCAN relaxations of a search, in our DFT code, 10 runs (161 atoms): 72 to 778 s each on 4 vCPUs (AMD EPYC, Intel Xeon).", "rough r²SCAN bands, with their saddles and descents, in our DFT code, 57 runs (161 atoms): 130 to 7,744 s each on 4 vCPUs (AMD EPYC, Intel Xeon).", "rough r²SCAN bands, with their saddles and descents, in our DFT code, 6 runs (161 atoms): 24 to 53 s each on one H100.", "a rough r²SCAN saddle and its descents, in our DFT code, 5 runs (161 atoms): 302 to 789 s each on 4 vCPUs (AMD EPYC 9755, Intel Xeon).", "rough r²SCAN bands, with their saddles and descents, in our DFT code, 16 runs (161 atoms): 214 to 1,653 s each on 8 vCPUs (AMD EPYC 9755, AMD EPYC 9845, Intel Xeon).", "r²SCAN saddle search and single point, in our DFT code, 4 runs (161 atoms): 266 to 419 s each on 8 vCPUs (AMD EPYC 9755, Intel Xeon).", "single points in HSE06, DD-PBE0, HISS, with the search for lower states, in our DFT code, 6 runs (161 atoms): 36 to 52 s each on one H100.", "HSE06 saddle search and single point, in our DFT code, 2 runs (161 atoms): 23 s each on one H100.", "r²SCAN relaxation and single point, in our DFT code, 3 runs (161 atoms): 238 to 319 s each on 8 vCPUs (AMD EPYC 9755, AMD EPYC 9845, Intel Xeon).", "HSE06 relaxation and single point, in our DFT code, 3 runs (161 atoms): 22 to 35 s each on one H100.", "the whole cell's rough r²SCAN force constants, by finite differences, in our DFT code, 3 runs (161 atoms): 143 to 193 s each on one H100.", "HSE06 saddle search and single point, in our DFT code (161 atoms): 742 s on 16 vCPUs (AMD EPYC).", "the whole cell's rough r²SCAN force constants, by finite differences, in our DFT code (161 atoms): 3,146 s on 16 vCPUs (AMD EPYC)."]}